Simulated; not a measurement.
{"material": "Pnma Sr₂Sn(001) on Pm-3m TlBr(100)", "family": "junctions of semiconductors and insulators", "design": {"substrate": "TlBr", "film": "Sr2Sn", "fit": 1}, "method": "One abrupt interface between two stoichiometric slabs in vacuum, at 0 K, with the film strained to the substrate. Indices are on the axes of each space group's standard setting. Each crystal was relaxed beforehand in r²SCAN+rVV10 in VASP. The learned potential PET-MAD ranked its faces and endings, and with D3 chose the arrangement, and but for magnetic metals and some other magnets set the film's thinning and inner displacements and each slab's far face, which DFT holds as they are. r²SCAN+rVV10 in our DFT code (PAW, 480 eV, dipole correction) relaxed up to 6 Å on each side of the interface, and the same atoms of each slab alone, for up to three pairs of endings. The values are those of the pair with the highest work of separation less the cost of its two cuts, which is the potential's less what the bare slabs gain in DFT. Band edges are those of the unstrained bulk crystals in HSE06, plus any spin–orbit shift, lined up by the atoms' potentials in each slab's middle, and followed to the interface along any field there. The spin–orbit shifts of TlBr are HSE06's own, on that build. They're how far the whole zone's edges move, against the mean potential, when the coupling is turned on. The spin–orbit shifts of Sr₂Sn are from r²SCAN in VASP.", "check_against_measurements": {"summary": "The valence offsets were compared with published measurements on 103 pairs, whatever face was measured, and the conduction offsets on 40, many of them derived from measured gaps. They were 0.91 and 0.93 eV off (root mean square). Half of the valence offsets were within 0.38 eV, but 19 missed by over 1 eV, and the worst by 3.9 eV. Sorted afterwards, those with a face that is said to be made neutral by a partly filled plane, or with a warning of a field, did no better than predicting no change, and those with a gap of over 6 eV were about 1.2 eV off. The work and the dipole are unchecked. About a fifth of the library was added after this comparison: most of its magnets, ordered alloys and semimetals, every crystal of over 24 atoms, and those with Pr, Nd or a noble gas.", "properties": {"valence offset": {"bar": "missed, with a mean error in a change of 0.92 eV, against a bar of 0.35 and 1.76 for predicting no change", "least_change_taken_as_resolved": "0.95 eV"}, "conduction offset": {"bar": "missed, with a mean error in a change of 0.70 eV, against a bar of 0.35 and 1.42 for predicting no change", "least_change_taken_as_resolved": "0.95 eV"}}}, "warnings": ["Nothing tests how far the two crystals would react in time, or whether this interface could be grown. Other faces, endings or oxygen contents can give very different values."], "caution": "Some of these results are doubtful; see the notes after them.", "substrate": {"formula": "TlBr", "space_group": "Pm-3m", "lattice_lengths_A": [3.952, 3.952, 3.952], "face": "(100)", "cells_in_the_ending": 2, "outer_planes_before_relaxing": "Tl, Br₂ at 2.0 Å", "on_the_relaxed_bare_face": "each element's outermost atom lies at a depth of 0.0 Å for Tl and 1.5 Å for Br", "hse06_gap_eV": 1.81, "r2scan_rvv10_gap_without_spin_orbit_coupling_eV": 2.19, "spin_orbit_coupling_included": true, "bare_ionisation_energy_eV": 4.99, "bare_electron_affinity_eV": 3.18}, "film": {"formula": "Sr2Sn", "space_group": "Pnma", "lattice_lengths_A": [8.388, 5.35, 10.078], "face": "(001)", "cells_in_the_ending": 1, "outer_planes_before_relaxing": "Sr, Sn at 0.7 Å, Sr at 1.1 Å, Sr at 2.6 Å", "on_the_relaxed_bare_face": "each element's outermost atom lies at a depth of 0.0 Å for Sr and 0.7 Å for Sn", "note": "The lattice lengths are the unstrained crystal's, and the bare levels the strained film's.", "hse06_gap_eV": 0.53, "r2scan_rvv10_gap_without_spin_orbit_coupling_eV": 0.47, "spin_orbit_coupling_included": true, "bare_ionisation_energy_eV": 2.73, "bare_electron_affinity_eV": 2.2}, "fit": "2 cells of Sr₂Sn(001) on 6 of TlBr(100), with [010] along [011], in 93.7 Å² and 120 atoms; the film is strained by +4.5% and −0.1% in the plane and −1.6% along its normal", "values": {"valence_offset_eV": null, "conduction_offset_eV": null, "work_of_separation_J_per_m2": 0.97, "shortest_distance_across_A": 2.94, "interface_dipole_eV": null, "alignment": null}, "standard_errors": {}, "definitions": {"valence_offset_eV": "The film's valence edge less the substrate's.", "conduction_offset_eV": "The film's conduction edge less the substrate's.", "work_of_separation_J_per_m2": "The energy to part the interface into two relaxed slabs, with the film still strained.", "shortest_distance_across_A": "The shortest distance between an atom of the substrate and one of the film.", "interface_dipole_eV": "How far joining raises the film's levels against the substrate's, from where a common vacuum level puts them."}, "search": ["the learned potential PET-MAD, with D3's dispersion, relaxed 32 placings, and has a work of separation of 0.97 J/m² for this one", "TlBr(100) is made neutral by a partly filled outer plane, and ends, before relaxing and in 2 cells of its face, in Tl, Br₂ at 2.0 Å", "Sr₂Sn ends, before relaxing and in one cell of its face, in Sr, Sn at 0.7 Å, Sr at 1.1 Å, Sr at 2.6 Å"], "other_endings": [], "bonding": "shortest distance across 2.94 Å (Sr–Br, the film's atom first); contacts within 1.17 times their covalent radii and 0.7 Å of both atoms' shortest: Sr–Br 8.5 per nm² at 2.94–3.39 Å, Sn–Tl 1.1 per nm² at 3.02 Å, Sr–Tl 7.5 per nm² at 3.21–3.66 Å", "structure": {"cell_A": [[3.952, 3.952, 0.0], [-11.857, 11.857, 0.0], [0.0, 0.0, 57.6]], "symbols": "Tl Br Br Tl Tl Br Br Tl Tl Br Br Tl Tl Br Br Tl Tl Br Br Tl Tl Br Br Tl Tl Br Br Tl Tl Br Br Tl Tl Br Br Tl Tl Br Br Tl Tl Br Br Tl Tl Br Br Tl Tl Br Br Tl Tl Br Br Tl Tl Br Br Tl Sr Sn Sr Sr Sn Sr Sr Sn Sr Sr Sn Sr Sr Sn Sr Sr Sn Sr Sr Sn Sr Sr Sn Sr Sr Sn Sr Sr Sn Sr Sr Sn Sr Sr Sn Sr Sr Sn Sr Sr Sn Sr Sr Sn Sr Sr Sn Sr Sr Sn Sr Sr Sn Sr Sr Sn Sr Sr Sn Sr", "substrate_atoms": 60, "positions_from_the_learned_potential_A": [[-11.85, 11.86, 6.95], [1.98, 1.98, 8.51], [-1.97, 1.97, 8.51], [-11.85, 11.85, 10.8], [-0.0, 3.95, 10.31], [1.98, 1.98, 12.57], [-1.98, 1.98, 12.57], [0.0, 0.0, 14.55], [-0.0, 3.95, 14.55], [1.98, 1.98, 16.52], [-1.98, 1.98, 16.52], [0.0, 0.0, 18.5], [-0.0, 3.95, 18.5], [1.98, 1.98, 20.48], [-1.98, 1.98, 20.48], [-0.02, 0.04, 22.42], [0.02, 3.93, 22.17], [1.93, 2.04, 24.19], [-1.54, 5.43, 24.42], [2.41, 5.46, 25.35], [-3.94, 3.96, 6.95], [-1.97, 5.93, 8.51], [-5.93, 5.93, 8.51], [-3.95, 3.95, 10.8], [-3.95, 7.9, 10.31], [-1.98, 5.93, 12.57], [-5.93, 5.93, 12.57], [-3.95, 3.95, 14.55], [-3.95, 7.9, 14.55], [-1.98, 5.93, 16.52], [-5.93, 5.93, 16.52], [-3.95, 3.95, 18.5], [-3.95, 7.9, 18.5], [-1.98, 5.93, 20.48], [-5.93, 5.93, 20.48], [-0.08, 7.96, 22.71], [-3.94, 7.88, 22.57], [0.07, 7.75, 26.54], [-2.09, 9.98, 24.59], [-4.92, 8.6, 26.72], [-7.89, 7.91, 6.95], [-5.93, 9.89, 8.51], [-9.88, 9.88, 8.51], [-7.9, 7.9, 10.8], [-7.91, 11.85, 10.31], [-5.93, 9.88, 12.57], [-9.88, 9.88, 12.57], [-7.9, 7.9, 14.55], [-7.9, 11.86, 14.55], [-5.93, 9.88, 16.52], [-9.88, 9.88, 16.52], [-7.9, 7.9, 18.5], [-7.9, 11.86, 18.5], [-5.93, 9.88, 20.48], [-9.88, 9.88, 20.48], [-3.91, 11.8, 22.49], [-7.96, 11.91, 22.25], [-6.21, 10.14, 24.37], [-6.29, 14.19, 25.67], [1.56, 2.33, 27.17], [0.41, 7.4, 50.65], [-2.81, 6.67, 49.9], [0.76, 3.09, 49.95], [-1.51, 9.32, 48.27], [2.06, 5.75, 48.14], [-1.45, 5.31, 47.21], [1.48, 2.37, 45.9], [-0.87, 8.68, 45.08], [1.54, 6.27, 44.84], [-2.31, 6.16, 43.34], [0.1, 3.76, 43.1], [-2.25, 10.06, 42.28], [0.72, 7.09, 40.94], [-2.86, 6.72, 40.12], [0.66, 3.2, 39.88], [-1.42, 9.24, 38.37], [2.1, 5.71, 38.14], [-1.48, 5.34, 37.32], [1.48, 2.37, 35.98], [-0.87, 8.68, 35.16], [1.54, 6.27, 34.92], [-2.31, 6.16, 33.42], [0.1, 3.76, 33.18], [-2.25, 10.06, 32.36], [0.57, 7.21, 30.81], [-2.94, 6.77, 30.14], [0.78, 3.05, 30.16], [-1.76, 9.47, 28.03], [2.34, 5.43, 28.48], [-1.32, 5.18, 27.43], [-5.52, 13.32, 50.65], [-8.74, 12.6, 49.9], [-5.17, 9.02, 49.95], [-7.44, 15.25, 48.27], [-3.87, 11.68, 48.14], [-7.38, 11.24, 47.21], [-4.45, 8.3, 45.9], [-6.79, 14.6, 45.08], [-4.39, 12.2, 44.84], [-8.24, 12.09, 43.34], [-5.83, 9.69, 43.1], [3.68, 4.13, 42.28], [-5.21, 13.02, 40.94], [-8.79, 12.65, 40.12], [-5.27, 9.13, 39.88], [-7.35, 15.16, 38.37], [-3.83, 11.64, 38.14], [-7.41, 11.27, 37.32], [-4.45, 8.3, 35.98], [-6.79, 14.6, 35.16], [-4.39, 12.2, 34.92], [-8.24, 12.09, 33.42], [-5.83, 9.69, 33.18], [3.68, 4.13, 32.36], [-5.22, 13.04, 31.17], [-8.63, 12.53, 30.23], [-5.41, 9.28, 29.95], [-7.07, 14.93, 28.45], [-4.05, 11.89, 28.31], [-7.36, 11.28, 26.91]], "relaxed_positions_A": [[-11.85, 11.86, 6.95], [1.98, 1.98, 8.51], [-1.97, 1.97, 8.51], [-11.85, 11.85, 10.8], [-0.0, 3.95, 10.31], [1.98, 1.98, 12.57], [-1.98, 1.98, 12.57], [0.0, 0.0, 14.55], [0.0, 3.95, 14.55], [1.98, 1.98, 16.52], [-1.98, 1.98, 16.52], [0.0, 0.0, 18.5], [0.0, 3.95, 18.5], [1.98, 1.98, 20.48], [-1.98, 1.98, 20.48], [-0.02, 0.02, 22.45], [0.0, 3.95, 22.22], [1.94, 2.02, 24.13], [-1.66, 5.55, 24.33], [2.37, 5.48, 25.41], [-3.94, 3.96, 6.95], [-1.97, 5.93, 8.51], [-5.93, 5.93, 8.51], [-3.95, 3.95, 10.8], [-3.95, 7.9, 10.31], [-1.98, 5.93, 12.57], [-5.93, 5.93, 12.57], [-3.95, 3.95, 14.55], [-3.95, 7.9, 14.55], [-1.98, 5.93, 16.52], [-5.93, 5.93, 16.52], [-3.95, 3.95, 18.5], [-3.95, 7.9, 18.5], [-1.98, 5.93, 20.48], [-5.93, 5.93, 20.48], [-0.13, 7.99, 22.71], [-3.94, 7.86, 22.63], [0.02, 7.81, 26.45], [-2.1, 9.96, 24.42], [-4.75, 8.62, 26.68], [-7.89, 7.91, 6.95], [-5.93, 9.89, 8.51], [-9.88, 9.88, 8.51], [-7.9, 7.9, 10.8], [-7.91, 11.85, 10.31], [-5.93, 9.88, 12.57], [-9.88, 9.88, 12.57], [-7.9, 7.9, 14.55], [-7.9, 11.86, 14.55], [-5.93, 9.88, 16.52], [-9.88, 9.88, 16.52], [-7.9, 7.9, 18.5], [-7.9, 11.86, 18.5], [-5.93, 9.88, 20.48], [-9.88, 9.88, 20.48], [-3.89, 11.77, 22.53], [-7.94, 11.9, 22.27], [-6.19, 10.11, 24.31], [-6.29, 14.16, 25.58], [1.59, 2.27, 27.12], [0.4, 7.41, 50.62], [-2.83, 6.68, 49.88], [0.75, 3.11, 49.93], [-1.53, 9.34, 48.25], [2.05, 5.77, 48.12], [-1.46, 5.32, 47.19], [1.47, 2.39, 45.88], [-0.88, 8.69, 45.06], [1.52, 6.29, 44.82], [-2.32, 6.18, 43.31], [0.08, 3.78, 43.08], [-2.26, 10.07, 42.26], [0.7, 7.11, 40.91], [-2.88, 6.74, 40.1], [0.65, 3.21, 39.86], [-1.44, 9.25, 38.35], [2.09, 5.72, 38.11], [-1.49, 5.35, 37.3], [1.47, 2.39, 35.96], [-0.88, 8.69, 35.14], [1.52, 6.29, 34.9], [-2.32, 6.18, 33.39], [0.08, 3.78, 33.16], [-2.26, 10.07, 32.34], [0.59, 7.22, 30.83], [-2.93, 6.79, 30.09], [0.77, 3.08, 30.11], [-1.7, 9.51, 28.12], [2.34, 5.46, 28.43], [-1.36, 5.24, 27.38], [-5.53, 13.34, 50.62], [-8.76, 12.61, 49.88], [-5.18, 9.04, 49.93], [-7.46, 15.26, 48.25], [-3.88, 11.7, 48.12], [-7.39, 11.25, 47.19], [-4.46, 8.32, 45.88], [-6.81, 14.62, 45.06], [-4.4, 12.22, 44.82], [-8.25, 12.11, 43.31], [-5.84, 9.7, 43.08], [3.67, 4.14, 42.26], [-5.22, 13.04, 40.91], [-8.8, 12.67, 40.1], [-5.28, 9.14, 39.86], [-7.36, 15.18, 38.35], [-3.84, 11.65, 38.11], [-7.42, 11.28, 37.3], [-4.46, 8.32, 35.96], [-6.81, 14.62, 35.14], [-4.4, 12.22, 34.9], [-8.25, 12.11, 33.39], [-5.84, 9.7, 33.16], [3.67, 4.14, 32.34], [-5.21, 13.03, 31.14], [-8.66, 12.53, 30.17], [-5.41, 9.27, 29.94], [-7.05, 14.88, 28.41], [-4.04, 11.86, 28.26], [-7.33, 11.21, 26.88]], "largest_force_eV_per_A": 0.014}, "notes_on_the_results": {"warnings": ["TlBr's bare levels, and so the dipole, are those of its partly filled plane, and may be far from a real surface's. So may the line-up, where the crystals hardly bond.", "The joined cell has rearranged, moving an atom of Br in TlBr by 3.7 Å, and another search could end elsewhere.", "The crystals have begun to react or mix, and the values include that. These atoms have lost at least half of their shortest bonds to their own crystal, and are bonded to the other: 1 Br of TlBr (from Tl to Sr).", "The comparison with measurements had no search of the whole zone, and took every spin–orbit shift from r²SCAN, so it doesn't test how the edges of TlBr are found here."], "why_null": "Values of valence_offset_eV, conduction_offset_eV, interface_dipole_eV and alignment that aren't known to be sound are left out."}, "run_times": ["structure search with the learned potential PET-MAD and D3 (120 atoms): 177 s on 16 vCPUs (AMD EPYC).", "r²SCAN+rVV10 potentials and edges of a bulk crystal in our DFT code, 2 runs (2 to 12 atoms): 5 s each on 16 vCPUs (AMD EPYC, Intel Xeon).", "HSE06 band edges of a bulk crystal in our DFT code, 2 runs (2 to 12 atoms): 5 to 15 s each on 16 vCPUs (AMD EPYC, Intel Xeon).", "r²SCAN+rVV10 relaxation of a slab in our DFT code, 3 runs (60 to 120 atoms): 89 to 446 s each on 16 vCPUs (Intel Xeon).", "r²SCAN+rVV10 single point of a slab in our DFT code, 3 runs (60 to 120 atoms): 69 to 173 s each on 16 vCPUs (Intel Xeon).", "HSE06 band edges of TlBr, at listed points and over the zone, in our DFT code (2 atoms): 7 s on 16 vCPUs (AMD EPYC).", "HSE06 band edges of TlBr over the zone, without and with spin–orbit coupling, each started from r²SCAN, in our DFT code (2 atoms): 58 s on 16 vCPUs (Intel Xeon).", "HSE06 band edges of Sr₂Sn, at listed points and over the zone, in our DFT code (12 atoms): 20 s on 16 vCPUs (AMD EPYC)."]}